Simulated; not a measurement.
{"material": "R-3m B(10-11) on P-3m1 SnSe₂(0001)", "family": "junctions of semiconductors and insulators", "design": {"substrate": "SnSe2", "film": "B", "fit": 1}, "method": "One abrupt interface between two stoichiometric slabs in vacuum, at 0 K, with the film strained to the substrate. Indices are on the axes of each space group's standard setting. Each crystal was relaxed beforehand in r²SCAN+rVV10 in VASP. The learned potential PET-MAD ranked its faces and endings, and with D3 chose the arrangement, and but for magnetic metals and some other magnets set the film's thinning and inner displacements and each slab's far face, which DFT holds as they are. r²SCAN+rVV10 in our DFT code (PAW, 480 eV, dipole correction) relaxed up to 6 Å on each side of the interface, and the same atoms of each slab alone, for up to three pairs of endings. The values are those of the pair with the highest work of separation less the cost of its two cuts, which is the potential's less what the bare slabs gain in DFT. That pair's bare film is then compared, by its shape, with a table, made once beforehand, of the substrates that this library's calculations relaxed for the same cut of its face. Here the most like of them lies clearly above the lowest in a cell that tiles this one, of those with no more paired anions. So the film is also started from that lowest slab, strained to fit, and relaxed and run in the same way as the search's. It ends 0.26 J/m² lower, so the work of separation, the film's bare levels and the dipole are that film's. The field that carries the film's band edges to the interface in the joined cell is still fitted with the search's own film. Band edges are those of the unstrained bulk crystals in HSE06, plus any spin–orbit shift, lined up by the atoms' potentials in each slab's middle, and followed to the interface along any field there. The spin–orbit shifts of SnSe₂ are from r²SCAN in VASP.", "check_against_measurements": {"summary": "The valence offsets were compared with published measurements on 103 pairs, whatever face was measured, and the conduction offsets on 40, many of them derived from measured gaps. They were 0.91 and 0.93 eV off (root mean square). Half of the valence offsets were within 0.38 eV, but 19 missed by over 1 eV, and the worst by 3.9 eV. Sorted afterwards, those with a face that is said to be made neutral by a partly filled plane, or with a warning of a field, did no better than predicting no change, and those with a gap of over 6 eV were about 1.2 eV off. The work and the dipole are unchecked. About a fifth of the library was added after this comparison: most of its magnets, ordered alloys and semimetals, every crystal of over 24 atoms, and those with Pr, Nd or a noble gas.", "properties": {"valence offset": {"bar": "missed, with a mean error in a change of 0.92 eV, against a bar of 0.35 and 1.76 for predicting no change", "least_change_taken_as_resolved": "0.95 eV"}, "conduction offset": {"bar": "missed, with a mean error in a change of 0.70 eV, against a bar of 0.35 and 1.42 for predicting no change", "least_change_taken_as_resolved": "0.95 eV"}}}, "known_limit": "Our DFT code often warns that a k-mesh, which is shifted off Γ, lacks the crystal's symmetry. For 107 bulk crystals with that warning, the HSE06 gaps were within 0.1 eV of VASP's. Its effect on the slabs is untested.", "warnings": ["Nothing tests how far the two crystals would react in time, or whether this interface could be grown. Other faces, endings or oxygen contents can give very different values."], "caution": "Some of these results are doubtful; see the notes after them.", "substrate": {"formula": "SnSe2", "space_group": "P-3m1", "lattice_lengths_A": [3.835, 3.835, 6.22], "face": "(0001)", "cells_in_the_ending": 1, "outer_planes_before_relaxing": "Se, Sn at 1.6 Å", "on_the_relaxed_bare_face": "each element's outermost atom lies at a depth of 0.0 Å for Se and 1.6 Å for Sn", "hse06_gap_eV": 1.25, "r2scan_rvv10_gap_without_spin_orbit_coupling_eV": 0.89, "spin_orbit_coupling_included": true, "bare_ionisation_energy_eV": 6.45, "bare_electron_affinity_eV": 5.2}, "film": {"formula": "B", "space_group": "R-3m", "lattice_lengths_A": [4.896, 4.896, 12.508], "face": "(10-11)", "cells_in_the_ending": 1, "outer_planes_before_relaxing": "B₂, B₂ at 0.6 Å, B₄ at 1.5 Å, B₂ at 2.4 Å", "note": "The lattice lengths are the unstrained crystal's, and the bare levels the strained film's.", "hse06_gap_eV": 2.05, "r2scan_rvv10_gap_without_spin_orbit_coupling_eV": 1.59, "spin_orbit_coupling_included": false, "bare_ionisation_energy_eV": 5.81, "bare_electron_affinity_eV": 3.76}, "fit": "4 cells of B(10-11) on 7 of SnSe₂(0001), with [01-1-1] along [5-4-10], in 89.1 Å² and 276 atoms; the film is strained by +3.6% and −0.2% in the plane and −0.4% along its normal", "values": {"valence_offset_eV": 0.96, "conduction_offset_eV": 1.76, "work_of_separation_J_per_m2": 1.53, "shortest_distance_across_A": 2.02, "interface_dipole_eV": 0.32, "alignment": "staggered (type II), with the lower conduction edge in SnSe₂ and the higher valence edge in B"}, "standard_errors": {"valence_offset_eV": 0.2, "conduction_offset_eV": 0.2, "interface_dipole_eV": 0.2}, "definitions": {"valence_offset_eV": "The film's valence edge less the substrate's.", "conduction_offset_eV": "The film's conduction edge less the substrate's.", "work_of_separation_J_per_m2": "The energy to part the interface into two relaxed slabs, with the film still strained.", "shortest_distance_across_A": "The shortest distance between an atom of the substrate and one of the film.", "interface_dipole_eV": "How far joining raises the film's levels against the substrate's, from where a common vacuum level puts them.", "standard_errors": "Rough allowances for tied endings, a field in a slab, charge in r²SCAN's bands or a semimetal's gap on the k-mesh. They aren't statistical, and leave out the method's own error."}, "search": ["the learned potential PET-MAD, with D3's dispersion, relaxed 32 placings, and has a work of separation of 1.74 J/m² for this one, against its own bare slabs", "SnSe₂ ends, before relaxing and in one cell of its face, in Se, Sn at 1.6 Å", "B ends, before relaxing and in one cell of its face, in B₂, B₂ at 0.6 Å, B₄ at 1.5 Å, B₂ at 2.4 Å"], "other_endings": [], "bonding": "shortest distance across 2.02 Å (B–Se, the film's atom first); contacts within 1.17 times their covalent radii and 0.7 Å of both atoms' shortest: B–Se 9.0 per nm² at 2.02–2.19 Å", "structure": {"cell_A": [[-1.917, 9.962, 0.0], [-7.669, -6.642, 0.0], [0.0, 0.0, 53.76]], "symbols": "Se Sn Se Se Sn Se Se Sn Se Se Sn Se Se Sn Se Se Sn Se Se Sn Se Se Sn Se Se Sn Se Se Sn Se Se Sn Se Se Sn Se Se Sn Se Se Sn Se Se Sn Se Se Sn Se Se Sn Se Se Sn Se Se Sn Se Se Sn Se Se Sn Se Se Sn Se Se Sn Se Se Sn Se Se Sn Se Se Sn Se Se Sn Se Se Sn Se B B B B B B B B B B B B B B B B B B B B B B B B B B B B B B B B B B B B B B B B B B B B B B B B B B B B B B B B B B B B B B B B B B B B B B B B B B B B B B B B B B B B B B B B B B B B B B B B B B B B B B B B B B B B B B B B B B B B B B B B B B B B B B B B B B B B B B B B B B B B B B B B B B B B B B B B B B B B B B B B B B B B B B B B B B B B B B B B B B B B B B B B B B B B B B B B", "substrate_atoms": 84, "positions_from_the_learned_potential_A": [[-3.83, -2.21, 7.4], [-5.74, -3.32, 8.97], [-5.75, -1.1, 10.54], [-3.83, -2.21, 13.58], [-5.75, -3.32, 15.15], [-5.75, -1.11, 16.73], [-3.83, -2.21, 19.8], [-5.75, -3.32, 21.37], [-5.75, -1.11, 22.95], [-3.78, -2.45, 26.62], [-5.6, -3.51, 28.52], [-5.43, -0.58, 30.37], [-5.74, 1.11, 7.4], [-7.66, 0.0, 8.97], [-7.66, 2.22, 10.54], [-5.75, 1.11, 13.58], [-7.67, 0.0, 15.15], [-7.67, 2.21, 16.73], [-5.75, 1.11, 19.8], [-7.67, 0.0, 21.37], [-7.67, 2.21, 22.95], [-5.68, 1.14, 26.74], [-7.7, -0.4, 26.99], [-9.09, 1.21, 30.07], [-1.91, 1.11, 7.4], [-3.83, 0.0, 8.97], [-3.83, 2.22, 10.54], [-1.92, 1.11, 13.58], [-3.83, 0.0, 15.15], [-3.83, 2.21, 16.73], [-1.92, 1.11, 19.8], [-3.83, 0.0, 21.37], [-3.83, 2.21, 22.95], [-1.94, 0.93, 25.84], [-3.5, -0.03, 27.96], [-3.41, 2.51, 29.7], [-3.83, 4.43, 7.4], [-5.74, 3.32, 8.97], [-5.75, 5.54, 10.54], [-3.83, 4.43, 13.58], [-5.75, 3.32, 15.15], [-5.75, 5.53, 16.73], [-3.83, 4.43, 19.8], [-5.75, 3.32, 21.37], [-5.75, 5.53, 22.95], [-4.08, 4.25, 26.04], [-6.16, 2.27, 29.33], [-5.5, 4.98, 29.83], [-7.66, 4.43, 7.4], [-9.58, 3.32, 8.97], [-7.66, -4.42, 10.54], [-7.67, 4.43, 13.58], [0.0, 0.0, 15.15], [-7.67, -4.43, 16.73], [-7.67, 4.43, 19.8], [0.0, 0.0, 21.37], [-7.67, -4.43, 22.95], [-7.5, 4.19, 27.09], [-0.21, -0.05, 27.92], [-7.31, -4.6, 30.43], [-7.66, -2.21, 7.4], [-1.91, 3.32, 8.97], [-1.91, 5.54, 10.54], [-7.67, -2.21, 13.58], [-1.92, 3.32, 15.15], [-1.92, 5.53, 16.73], [-7.67, -2.21, 19.8], [-1.92, 3.32, 21.37], [-1.92, 5.53, 22.95], [-7.33, -2.43, 25.5], [-1.8, 3.35, 26.57], [-1.33, 4.76, 28.78], [-1.91, 7.75, 7.4], [-3.83, 6.64, 8.97], [-1.91, -1.1, 10.54], [-1.92, 7.75, 13.58], [-3.83, 6.64, 15.15], [-1.92, -1.11, 16.73], [-1.92, 7.75, 19.8], [-3.83, 6.64, 21.37], [-1.92, -1.11, 22.95], [-2.07, 7.64, 26.28], [-3.82, 6.13, 27.83], [-3.82, 8.01, 30.07], [-7.61, -2.41, 46.36], [-7.09, -0.91, 46.32], [-1.18, 5.51, 45.92], [-2.97, 6.13, 45.92], [-1.02, 3.89, 45.08], [-6.97, -3.35, 45.08], [-3.16, 7.71, 45.01], [-7.72, -0.01, 45.01], [-3.11, 6.13, 44.14], [-1.06, 5.42, 44.14], [-7.67, -2.58, 43.67], [-7.08, -0.88, 43.56], [-1.93, 6.23, 42.58], [-9.0, 1.3, 42.47], [-3.03, 7.52, 41.99], [-7.93, -0.08, 41.99], [-2.97, 5.95, 41.15], [-1.29, 5.37, 41.15], [-7.05, -3.51, 41.07], [-1.06, 3.71, 41.07], [-7.95, -0.1, 40.23], [-3.05, 7.5, 40.22], [-1.97, 6.13, 39.73], [-9.05, 1.17, 39.62], [-6.76, 0.06, 38.6], [-2.33, 5.07, 38.49], [-6.9, -3.65, 37.99], [-1.25, 3.69, 37.99], [-7.8, -0.24, 37.15], [-3.24, 7.48, 37.15], [-1.33, 5.25, 37.07], [-3.01, 5.83, 37.07], [-1.27, 3.67, 36.23], [-6.92, -3.67, 36.22], [-6.81, -0.05, 35.75], [-2.38, 4.95, 35.63], [-7.82, -2.84, 34.66], [-7.23, -1.14, 34.55], [-1.18, 5.06, 33.97], [-6.13, -2.52, 34.18], [-1.11, 3.47, 33.08], [-7.12, -3.71, 33.3], [-3.26, 7.29, 33.14], [-7.82, -0.42, 33.02], [-5.91, -2.65, 32.45], [-1.29, 5.05, 32.2], [-7.55, -3.0, 31.76], [-6.92, -1.35, 31.72], [-8.57, 2.57, 46.36], [-8.04, 4.07, 46.32], [-0.22, 0.53, 45.92], [-2.01, 1.15, 45.92], [-1.98, 8.87, 45.08], [-7.93, 1.63, 45.08], [-2.2, 2.73, 45.01], [-6.76, -4.99, 45.01], [-2.15, 1.15, 44.14], [-0.1, 0.44, 44.14], [-8.62, 2.4, 43.67], [-8.04, 4.1, 43.56], [-0.97, 1.25, 42.58], [-8.05, -3.68, 42.47], [-2.08, 2.54, 41.99], [-6.97, -5.06, 41.99], [-2.01, 0.97, 41.15], [-0.33, 0.39, 41.15], [-8.01, 1.47, 41.07], [-2.02, 8.69, 41.07], [-6.99, -5.08, 40.23], [-2.09, 2.52, 40.22], [-1.01, 1.15, 39.73], [-8.09, -3.81, 39.62], [-5.8, -4.92, 38.6], [-1.37, 0.09, 38.49], [-7.86, 1.33, 37.99], [-2.21, 8.68, 37.99], [-6.84, -5.22, 37.15], [-2.28, 2.5, 37.15], [-0.37, 0.27, 37.07], [-2.06, 0.85, 37.07], [-2.23, 8.65, 36.23], [-7.88, 1.31, 36.22], [-5.84, -5.05, 35.76], [-1.41, -0.03, 35.63], [-8.71, 2.11, 34.64], [-8.14, 3.81, 34.57], [-0.26, 0.06, 34.14], [-7.1, 2.5, 34.02], [-2.09, 8.47, 33.21], [-8.09, 1.28, 33.13], [-2.37, 2.29, 33.0], [-6.99, -5.38, 33.27], [-7.0, 2.43, 32.27], [-0.48, 0.09, 32.39], [-8.79, 2.21, 31.77], [-8.43, 3.93, 31.77], [-3.77, 0.91, 46.36], [-3.25, 2.41, 46.32], [-5.02, 2.19, 45.92], [-6.8, 2.81, 45.92], [-4.86, 0.57, 45.08], [-3.14, -0.03, 45.08], [-6.99, 4.39, 45.01], [-3.88, 3.31, 45.01], [-6.95, 2.81, 44.14], [-4.89, 2.1, 44.14], [-3.83, 0.74, 43.67], [-3.24, 2.44, 43.56], [-5.76, 2.91, 42.58], [-5.17, 4.62, 42.47], [-6.87, 4.2, 41.99], [-4.1, 3.24, 41.99], [-6.81, 2.63, 41.15], [-5.12, 2.05, 41.15], [-3.21, -0.19, 41.07], [-4.9, 0.39, 41.07], [-4.11, 3.22, 40.23], [-6.89, 4.18, 40.22], [-5.8, 2.81, 39.73], [-5.22, 4.5, 39.62], [-2.92, 3.38, 38.6], [-6.17, 1.75, 38.49], [-3.07, -0.33, 37.99], [-5.09, 0.37, 37.99], [-3.96, 3.08, 37.15], [-7.08, 4.16, 37.15], [-5.17, 1.93, 37.07], [-6.85, 2.51, 37.07], [-5.1, 0.35, 36.23], [-3.09, -0.35, 36.22], [-2.96, 3.26, 35.74], [-6.21, 1.65, 35.64], [-3.97, 0.5, 34.67], [-3.34, 2.21, 34.49], [-5.05, 1.8, 34.08], [-2.36, 0.81, 34.02], [-5.02, 0.19, 33.29], [-3.38, -0.42, 33.21], [-7.19, 4.05, 33.1], [-4.05, 2.9, 33.05], [-2.25, 0.64, 32.28], [-5.23, 1.76, 32.34], [-4.18, 0.33, 31.8], [-3.49, 1.92, 31.62], [-4.73, 5.89, 46.36], [-4.21, 7.39, 46.32], [-4.06, -2.79, 45.92], [-5.84, -2.17, 45.92], [-5.81, 5.55, 45.08], [-4.09, 4.95, 45.08], [-6.03, -0.59, 45.01], [-2.93, -1.67, 45.01], [-5.99, -2.17, 44.14], [-3.94, -2.88, 44.14], [-4.79, 5.72, 43.67], [-4.2, 7.42, 43.56], [-4.81, -2.07, 42.58], [-4.21, -0.36, 42.47], [-5.91, -0.78, 41.99], [-3.14, -1.74, 41.99], [-5.85, -2.35, 41.15], [-4.17, -2.93, 41.15], [-4.17, 4.8, 41.07], [-5.86, 5.37, 41.07], [-3.15, -1.76, 40.23], [-5.93, -0.8, 40.22], [-4.85, -2.17, 39.73], [-4.26, -0.49, 39.62], [-1.96, -1.6, 38.6], [-5.21, -3.23, 38.49], [-4.03, 4.66, 37.99], [-6.05, 5.35, 37.99], [-3.01, -1.9, 37.15], [-6.12, -0.82, 37.15], [-4.21, -3.05, 37.07], [-5.89, -2.47, 37.07], [-6.06, 5.33, 36.23], [-4.04, 4.63, 36.22], [-3.92, 8.23, 35.75], [-5.24, -3.33, 35.63], [-4.85, 5.4, 34.63], [-4.25, 7.11, 34.55], [-3.99, -3.27, 34.1], [-3.19, 5.74, 34.02], [-5.92, 5.16, 33.16], [-4.25, 4.56, 33.1], [-6.16, -1.04, 33.24], [-3.06, -2.07, 33.18], [-3.09, 5.68, 32.26], [-4.19, -3.2, 32.36], [-4.93, 5.48, 31.72], [-4.29, 7.06, 31.77]], "relaxed_positions_A": [[-3.83, -2.21, 7.4], [-5.74, -3.32, 8.97], [-5.75, -1.1, 10.54], [-3.83, -2.21, 13.58], [-5.75, -3.32, 15.15], [-5.75, -1.11, 16.73], [-3.83, -2.21, 19.8], [-5.75, -3.32, 21.37], [-5.75, -1.11, 22.95], [-3.89, -2.41, 26.69], [-5.36, -3.66, 28.74], [-5.39, -0.69, 30.39], [-5.74, 1.11, 7.4], [-7.66, 0.0, 8.97], [-7.66, 2.22, 10.54], [-5.75, 1.11, 13.58], [-7.67, 0.0, 15.15], [-7.67, 2.21, 16.73], [-5.75, 1.11, 19.8], [-7.67, 0.0, 21.37], [-7.67, 2.21, 22.95], [-5.85, 1.34, 27.02], [-7.77, -0.3, 26.91], [-8.71, 1.41, 29.87], [-1.91, 1.11, 7.4], [-3.83, 0.0, 8.97], [-3.83, 2.22, 10.54], [-1.92, 1.11, 13.58], [-3.83, 0.0, 15.15], [-3.83, 2.21, 16.73], [-1.92, 1.11, 19.8], [-3.83, 0.0, 21.37], [-3.83, 2.21, 22.95], [-2.08, 1.0, 25.83], [-3.55, 0.0, 27.93], [-3.39, 2.42, 29.75], [-3.83, 4.43, 7.4], [-5.74, 3.32, 8.97], [-5.75, 5.54, 10.54], [-3.83, 4.43, 13.58], [-5.75, 3.32, 15.15], [-5.75, 5.53, 16.73], [-3.83, 4.43, 19.8], [-5.75, 3.32, 21.37], [-5.75, 5.53, 22.95], [-4.14, 4.36, 26.18], [-6.08, 1.91, 29.85], [-5.4, 4.72, 29.86], [-7.66, 4.43, 7.4], [-9.58, 3.32, 8.97], [-7.66, -4.42, 10.54], [-7.67, 4.43, 13.58], [0.0, 0.0, 15.15], [-7.67, -4.43, 16.73], [-7.67, 4.43, 19.8], [0.0, 0.0, 21.37], [-7.67, -4.43, 22.95], [-7.74, 4.5, 26.93], [-0.23, 0.05, 28.02], [-7.25, -4.63, 30.44], [-7.66, -2.21, 7.4], [-1.91, 3.32, 8.97], [-1.91, 5.54, 10.54], [-7.67, -2.21, 13.58], [-1.92, 3.32, 15.15], [-1.92, 5.53, 16.73], [-7.67, -2.21, 19.8], [-1.92, 3.32, 21.37], [-1.92, 5.53, 22.95], [-7.42, -2.3, 25.38], [-1.84, 3.41, 26.55], [-1.27, 4.83, 28.73], [-1.91, 7.75, 7.4], [-3.83, 6.64, 8.97], [-1.91, -1.1, 10.54], [-1.92, 7.75, 13.58], [-3.83, 6.64, 15.15], [-1.92, -1.11, 16.73], [-1.92, 7.75, 19.8], [-3.83, 6.64, 21.37], [-1.92, -1.11, 22.95], [-2.16, 7.75, 26.28], [-3.76, 6.29, 27.91], [-3.94, 7.96, 30.03], [-7.58, -2.49, 46.43], [-7.06, -0.99, 46.39], [-1.16, 5.43, 45.99], [-2.94, 6.05, 45.99], [-1.0, 3.81, 45.15], [-6.95, -3.43, 45.15], [-3.13, 7.63, 45.08], [-7.7, -0.09, 45.08], [-3.09, 6.05, 44.22], [-1.04, 5.34, 44.22], [-7.64, -2.66, 43.74], [-7.06, -0.97, 43.63], [-1.91, 6.15, 42.65], [-8.98, 1.22, 42.54], [-3.01, 7.44, 42.06], [-7.91, -0.16, 42.06], [-2.95, 5.87, 41.22], [-1.27, 5.29, 41.22], [-7.03, -3.59, 41.14], [-1.04, 3.63, 41.14], [-7.92, -0.18, 40.3], [-3.03, 7.42, 40.29], [-1.95, 6.05, 39.8], [-9.03, 1.09, 39.69], [-6.73, -0.02, 38.67], [-2.31, 4.99, 38.56], [-6.88, -3.73, 38.06], [-1.23, 3.61, 38.07], [-7.78, -0.32, 37.22], [-3.22, 7.4, 37.22], [-1.31, 5.17, 37.14], [-2.99, 5.75, 37.14], [-1.25, 3.59, 36.3], [-6.9, -3.75, 36.3], [-6.8, -0.13, 35.8], [-2.36, 4.86, 35.7], [-7.8, -2.89, 34.7], [-7.21, -1.19, 34.59], [-1.17, 5.01, 34.0], [-6.14, -2.59, 34.23], [-1.09, 3.43, 33.13], [-7.1, -3.78, 33.34], [-3.25, 7.23, 33.14], [-7.79, -0.47, 33.06], [-5.89, -2.71, 32.49], [-1.25, 4.99, 32.22], [-7.55, -3.04, 31.82], [-6.92, -1.41, 31.77], [-8.54, 2.49, 46.43], [-8.02, 3.99, 46.39], [-0.2, 0.45, 45.99], [-1.99, 1.07, 45.99], [-1.96, 8.79, 45.15], [-7.91, 1.55, 45.15], [-2.18, 2.65, 45.08], [-6.74, -5.07, 45.08], [-2.13, 1.07, 44.22], [-0.08, 0.36, 44.22], [-8.6, 2.32, 43.74], [-8.01, 4.02, 43.63], [-0.95, 1.17, 42.65], [-8.02, -3.76, 42.54], [-2.05, 2.46, 42.06], [-6.95, -5.14, 42.06], [-1.99, 0.89, 41.22], [-0.31, 0.31, 41.22], [-7.99, 1.39, 41.14], [-2.0, 8.61, 41.14], [-6.96, -5.16, 40.3], [-2.07, 2.44, 40.29], [-0.99, 1.07, 39.8], [-8.07, -3.89, 39.69], [-5.77, -5.0, 38.67], [-1.35, 0.01, 38.56], [-7.84, 1.25, 38.06], [-2.19, 8.59, 38.07], [-6.82, -5.3, 37.22], [-2.26, 2.42, 37.22], [-0.35, 0.19, 37.14], [-2.03, 0.77, 37.14], [-2.21, 8.57, 36.3], [-7.86, 1.23, 36.3], [-5.81, -5.13, 35.82], [-1.4, -0.12, 35.69], [-8.67, 2.04, 34.66], [-8.1, 3.75, 34.62], [-0.21, -0.02, 34.16], [-7.05, 2.42, 34.05], [-2.06, 8.4, 33.2], [-8.04, 1.22, 33.13], [-2.31, 2.24, 33.08], [-6.94, -5.43, 33.3], [-7.02, 2.44, 32.3], [-0.41, 0.04, 32.41], [-8.74, 2.17, 31.76], [-8.37, 3.87, 31.82], [-3.75, 0.83, 46.43], [-3.23, 2.33, 46.39], [-4.99, 2.11, 45.99], [-6.78, 2.73, 45.99], [-4.83, 0.49, 45.15], [-3.11, -0.11, 45.15], [-6.97, 4.31, 45.08], [-3.86, 3.23, 45.08], [-6.93, 2.73, 44.22], [-4.87, 2.02, 44.22], [-3.81, 0.66, 43.74], [-3.22, 2.36, 43.63], [-5.74, 2.83, 42.65], [-5.15, 4.54, 42.54], [-6.85, 4.12, 42.06], [-4.07, 3.16, 42.06], [-6.78, 2.55, 41.22], [-5.1, 1.97, 41.22], [-3.19, -0.27, 41.14], [-4.87, 0.31, 41.14], [-4.09, 3.14, 40.3], [-6.86, 4.1, 40.29], [-5.78, 2.73, 39.8], [-5.19, 4.41, 39.69], [-2.9, 3.3, 38.67], [-6.14, 1.67, 38.56], [-3.05, -0.41, 38.06], [-5.07, 0.29, 38.07], [-3.94, 3.0, 37.22], [-7.05, 4.08, 37.22], [-5.14, 1.85, 37.14], [-6.83, 2.43, 37.14], [-5.08, 0.27, 36.3], [-3.06, -0.43, 36.3], [-2.94, 3.18, 35.8], [-6.19, 1.55, 35.7], [-3.92, 0.42, 34.72], [-3.31, 2.13, 34.55], [-5.0, 1.7, 34.13], [-2.3, 0.73, 34.09], [-4.96, 0.09, 33.33], [-3.3, -0.5, 33.26], [-7.15, 3.99, 33.16], [-4.0, 2.83, 33.1], [-2.18, 0.59, 32.34], [-5.09, 1.64, 32.39], [-4.07, 0.25, 31.87], [-3.4, 1.85, 31.71], [-4.71, 5.81, 46.43], [-4.19, 7.31, 46.39], [-4.04, -2.88, 45.99], [-5.82, -2.26, 45.99], [-5.79, 5.47, 45.15], [-4.07, 4.87, 45.15], [-6.01, -0.67, 45.08], [-2.9, -1.75, 45.08], [-5.97, -2.25, 44.22], [-3.91, -2.96, 44.22], [-4.77, 5.64, 43.74], [-4.18, 7.34, 43.63], [-4.78, -2.15, 42.65], [-4.19, -0.44, 42.54], [-5.89, -0.86, 42.06], [-3.11, -1.82, 42.06], [-5.82, -2.43, 41.22], [-4.14, -3.02, 41.22], [-4.15, 4.71, 41.14], [-5.83, 5.29, 41.14], [-3.13, -1.84, 40.3], [-5.9, -0.88, 40.29], [-4.82, -2.25, 39.8], [-4.23, -0.57, 39.69], [-1.94, -1.68, 38.67], [-5.19, -3.32, 38.56], [-4.0, 4.57, 38.06], [-6.02, 5.27, 38.07], [-2.98, -1.98, 37.22], [-6.09, -0.9, 37.22], [-4.19, -3.13, 37.14], [-5.87, -2.56, 37.14], [-6.04, 5.25, 36.3], [-4.02, 4.55, 36.3], [-3.89, 8.14, 35.8], [-5.23, -3.43, 35.69], [-4.81, 5.34, 34.66], [-4.21, 7.06, 34.58], [-3.96, -3.34, 34.14], [-3.17, 5.68, 34.05], [-5.9, 5.1, 33.21], [-4.22, 4.5, 33.13], [-6.12, -1.09, 33.27], [-3.03, -2.15, 33.19], [-3.08, 5.63, 32.27], [-4.17, -3.28, 32.4], [-4.93, 5.39, 31.76], [-4.31, 6.98, 31.75]], "largest_force_eV_per_A": 0.027}, "notes_on_the_results": {"warnings": ["The slab of B carries a field, by which its levels are put 0.26 eV higher at the interface than in its middle. The values are less sure for that.", "Alone, the slab of B has states deep in its gap, as a face that isn't fully reconstructed does. Its bare levels, the dipole and the work may therefore be far from a real surface's, and so may the line-up where the crystals hardly bond.", "In r²SCAN's narrower gaps the two crystals' bands overlap, so charge that passes between them may make the offsets too small.", "The joined cell has rearranged, moving an atom of Sn in SnSe₂ by 2.7 Å, and another search could end elsewhere.", "Alone, the slab of B has rearranged, moving an atom of B by 1.9 Å. Its bare levels are that slab's, and the work is measured against it.", "The joined cell is the search's own, and wasn't started again from the lower bare film, so it may not be the lowest. A lower one would have a higher work, and could have another line-up and dipole.", "The comparison with measurements had each search's own bare slabs and joined cell, so it doesn't test a work that is found this way."]}, "run_times": ["structure search with the learned potential PET-MAD and D3 (276 atoms): 884 s on 16 vCPUs (AMD EPYC).", "r²SCAN+rVV10 potentials and edges of a bulk crystal in our DFT code, 2 runs (3 to 12 atoms): 4 to 5 s each on 16 vCPUs (AMD EPYC, Intel Xeon).", "HSE06 band edges of a bulk crystal in our DFT code, 2 runs (3 to 12 atoms): 6 to 7 s each on 16 vCPUs (AMD EPYC, Intel Xeon).", "r²SCAN+rVV10 relaxation of a slab in our DFT code, 4 runs (84 to 276 atoms): 26 to 3,626 s each on 16 vCPUs (AMD EPYC, Intel Xeon).", "r²SCAN+rVV10 single point of a slab in our DFT code (276 atoms): 365 s on 60 vCPUs (Intel Xeon).", "r²SCAN+rVV10 single point of a slab in our DFT code, 2 runs (84 to 192 atoms): 81 to 201 s each on 16 vCPUs (AMD EPYC, Intel Xeon).", "r²SCAN+rVV10 relaxation of the film that starts from the table's slab in our DFT code (192 atoms): 109 s on 16 vCPUs (Intel Xeon).", "r²SCAN+rVV10 single point of the film that starts from the table's slab in our DFT code (192 atoms): 277 s on 16 vCPUs (Intel Xeon).", "HSE06 band edges of SnSe₂, at listed points and over the zone, in our DFT code (3 atoms): 13 s on 16 vCPUs (AMD EPYC).", "HSE06 band edges of B, at listed points and over the zone, in our DFT code (12 atoms): 10 s on 16 vCPUs (AMD EPYC)."]}